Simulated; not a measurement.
{"formula": "La3NiGeS7", "space_group": "P1", "property": "Bader charges", "method": {"name": "r²SCAN, with Bader's analysis of the density", "program": "our DFT code", "known_error": "In our tests on over 100 crystals, our DFT code's and VASP's mean charges of an element differed by 0.01 e in the median, and by about 0.3 e at most, in perchlorates, where our DFT code's match a calculation with all the electrons."}, "notes": ["Sites are numbered by element in the order of the structure's list, and are given only where an element's atoms differ by 0.05 e or more.", "A Bader charge is not an oxidation state: in a salt it's usually smaller, and in an alloy it also counts how the atoms share the space.", "Our own script averages the atoms' charges, and gives any maximum of the density on a bond between two like atoms of a non-metal or metalloid to those atoms.", "The remaining notes are on the crystal's structure and ground state.", "r²SCAN can choose the wrong magnetic order, or give one to a crystal that really has none."], "caution": "The crystal's structure or ground state is in some doubt; see the notes after the results.", "structure": {"cell": {"a": 5.9, "b": 10.365, "c": 10.368, "alpha": 60.11, "beta": 89.91, "gamma": 89.92}, "sites": [["La", "1a", 0, 0, 0], ["La", "1a", 0, 0.8979, 0.5207], ["La", "1a", 0.4937, 0.5381, 0.747], ["La", "1a", 0.4951, 0.6458, 0.2336], ["La", "1a", 0.4977, 0.1291, 0.6435], ["La", "1a", 0.9994, 0.4174, 0.1039], ["Ni", "1a", 0.5653, 0.7673, 0.8746], ["Ni", "1a", 0.9905, 0.7728, 0.8752], ["Ge", "1a", 0.418, 0.1056, 0.2084], ["Ge", "1a", 0.9111, 0.4384, 0.5416], ["S", "1a", 0.0112, 0.6132, 0.7884], ["S", "1a", 0.0123, 0.6848, 0.1215], ["S", "1a", 0.013, 0.0182, 0.7149], ["S", "1a", 0.2683, 0.1864, 0.3525], ["S", "1a", 0.2702, 0.2492, 0.983], ["S", "1a", 0.2702, 0.8805, 0.2886], ["S", "1a", 0.2816, 0.4382, 0.5412], ["S", "1a", 0.5161, 0.9271, 0.9594], ["S", "1a", 0.517, 0.525, 0.0356], ["S", "1a", 0.5183, 0.8604, 0.6295], ["S", "1a", 0.7645, 0.358, 0.3971], ["S", "1a", 0.7642, 0.6637, 0.4616], ["S", "1a", 0.7652, 0.2937, 0.767], ["S", "1a", 0.7876, 0.1048, 0.2079]], "relaxed_in": "r²SCAN", "starting_structure": "a guess, made by putting other elements into another crystal's structure, and relaxing or resizing it with learned potentials"}, "values": {"mean_charges_e": {"La": 1.93, "Ni": 0.44, "Ge": 1.44, "S": -1.1}, "charges_of_unlike_sites_e": {"Ni1": 0.5, "Ni2": 0.37, "S1": -1.18, "S2": -1.18, "S3": -1.18, "S4": -1.03, "S5": -1.04, "S6": -1.04, "S7": -1.06, "S8": -1.16, "S9": -1.17, "S10": -1.17, "S11": -1.03, "S12": -1.03, "S13": -1.03, "S14": -1.05}, "mean_basin_volumes_Å3": {"La": 20.9, "Ni": 13.0, "Ge": 12.1, "S": 26.7}}, "ground_state": {"method": "r²SCAN", "program": "our DFT code", "energy_above_hull_meV_per_atom": 15, "magnetic_order": "antiferromagnetic"}, "notes_on_the_results": {"notes": ["The remaining notes are on the crystal's structure and ground state.", "The crystal's relaxation began in space group P6_3 with 24 atoms in the primitive cell, and didn't keep that symmetry.", "Without a U, the gap in r²SCAN of a compound with moments on an open d shell can be several times too narrow."]}, "run_times": {"this_property": ["Our DFT code, r²SCAN single point with Bader charges (48 atoms, 48 k-points, spin-polarised): 8.0 min on 16 vCPUs (AMD EPYC)."]}}